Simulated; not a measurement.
{"material": "P3₁21 GeO₂(10-10) on I4₁/amd TiO₂(101)", "family": "junctions of semiconductors and insulators", "design": {"substrate": "TiO2 I4_1/amd", "film": "GeO2 P3_121", "fit": 1}, "method": "One abrupt interface between two stoichiometric slabs in vacuum, at 0 K, with the film strained to the substrate. Indices are on the axes of each space group's standard setting. Each crystal was relaxed beforehand in r²SCAN+rVV10 in VASP. The learned potential PET-MAD ranked its faces and endings, and with D3 chose the arrangement, and but for magnetic metals and some other magnets set the film's thinning and inner displacements and each slab's far face, which DFT holds as they are. r²SCAN+rVV10 in our DFT code (PAW, 480 eV, dipole correction) relaxed up to 6 Å on each side of the interface, and the same atoms of each slab alone, for up to three pairs of endings. The values are those of the pair with the highest work of separation less the cost of its two cuts, which is the potential's less what the bare slabs gain in DFT. Band edges are those of the unstrained bulk crystals in HSE06, plus any spin–orbit shift from r²SCAN in VASP, lined up by the atoms' potentials in each slab's middle, and followed to the interface along any field there.", "check_against_measurements": {"summary": "The valence offsets were compared with published measurements on 103 pairs, whatever face was measured, and the conduction offsets on 40, many of them derived from measured gaps. They were 0.91 and 0.93 eV off (root mean square). Half of the valence offsets were within 0.38 eV, but 19 missed by over 1 eV, and the worst by 3.9 eV. Sorted afterwards, those with a face that is said to be made neutral by a partly filled plane, or with a warning of a field, did no better than predicting no change, and those with a gap of over 6 eV were about 1.2 eV off. The work and the dipole are unchecked. About a fifth of the library was added after this comparison: most of its magnets, ordered alloys and semimetals, every crystal of over 24 atoms, and those with Pr, Nd or a noble gas.", "properties": {"valence offset": {"bar": "missed, with a mean error in a change of 0.92 eV, against a bar of 0.35 and 1.76 for predicting no change", "least_change_taken_as_resolved": "0.95 eV"}, "conduction offset": {"bar": "missed, with a mean error in a change of 0.70 eV, against a bar of 0.35 and 1.42 for predicting no change", "least_change_taken_as_resolved": "0.95 eV"}}}, "known_limit": "Our DFT code often warns that a k-mesh, which is shifted off Γ, lacks the crystal's symmetry. For 107 bulk crystals with that warning, the HSE06 gaps were within 0.1 eV of VASP's. Its effect on the slabs is untested.", "warnings": ["Nothing tests how far the two crystals would react in time, or whether this interface could be grown. Other faces, endings or oxygen contents can give very different values."], "caution": "Some of these results are doubtful; see the notes after them.", "substrate": {"formula": "TiO2", "space_group": "I4_1/amd", "lattice_lengths_A": [3.785, 3.785, 9.516], "face": "(101)", "cells_in_the_ending": 1, "outer_planes_before_relaxing": "O, TiO at 0.8 Å, TiO at 1.5 Å, O at 2.3 Å", "on_the_relaxed_bare_face": "each element's outermost atom lies at a depth of 0.0 Å for O and 0.8 Å for Ti", "hse06_gap_eV": 3.59, "r2scan_rvv10_gap_without_spin_orbit_coupling_eV": 2.48, "spin_orbit_coupling_included": false, "bare_ionisation_energy_eV": 8.53, "bare_electron_affinity_eV": 4.94}, "film": {"formula": "GeO2", "space_group": "P3_121", "lattice_lengths_A": [4.927, 4.927, 5.651], "face": "(10-10)", "cells_in_the_ending": 1, "outer_planes_before_relaxing": "O, GeO at 0.5 Å, GeO at 1.2 Å, O at 1.6 Å", "on_the_relaxed_bare_face": "each element's outermost atom lies at a depth of 0.0 Å for O and 0.9 Å for Ge", "note": "The lattice lengths are the unstrained crystal's, and the bare levels the strained film's.", "hse06_gap_eV": 5.43, "r2scan_rvv10_gap_without_spin_orbit_coupling_eV": 4.14, "spin_orbit_coupling_included": true, "bare_ionisation_energy_eV": 9.13, "bare_electron_affinity_eV": 3.69}, "fit": "2 cells of GeO₂(10-10) on 3 of TiO₂(101), with [1-21-3] along [1-3-1], in 58.2 Å² and 198 atoms; the film is strained by +3.9% and +0.5% in the plane and −1.1% along its normal", "values": {"valence_offset_eV": -0.84, "conduction_offset_eV": 1.0, "work_of_separation_J_per_m2": 1.86, "shortest_distance_across_A": 1.77, "interface_dipole_eV": -0.24, "alignment": "straddling (type I), with the lower conduction edge in TiO₂ and the higher valence edge in TiO₂"}, "standard_errors": {}, "definitions": {"valence_offset_eV": "The film's valence edge less the substrate's.", "conduction_offset_eV": "The film's conduction edge less the substrate's.", "work_of_separation_J_per_m2": "The energy to part the interface into two relaxed slabs, with the film still strained.", "shortest_distance_across_A": "The shortest distance between an atom of the substrate and one of the film.", "interface_dipole_eV": "How far joining raises the film's levels against the substrate's, from where a common vacuum level puts them."}, "search": ["the learned potential PET-MAD, with D3's dispersion, relaxed 32 placings of 2 pairs of endings, and has a work of separation of 1.92 J/m² for this one", "TiO₂ ends, before relaxing and in one cell of its face, in O, TiO at 0.8 Å, TiO at 1.5 Å, O at 2.3 Å", "GeO₂ ends, before relaxing and in one cell of its face, in O, GeO at 0.5 Å, GeO at 1.2 Å, O at 1.6 Å", "GeO₂ is chiral, and the search may have laid it in either hand"], "other_endings": ["in the same DFT with GeO₂ ending in O, Ge at 0.4 Å, O at 0.7 Å, O at 1.7 Å, which ranks 1.21 J/m² behind: valence offset −1.02 eV, conduction offset +0.82 eV, dipole +0.21 eV and work of separation 0.82 J/m², with a bare ionisation energy of 9.76 eV for GeO₂ and Ge–O nearest across (its joined cell's furthest atom, of O, moved 1.07 Å; less sure, for a field in a slab, states deep in a bare slab's gap and a rearranged bare slab)"], "bonding": "shortest distance across 1.77 Å (Ge–O, the film's atom first); contacts within 1.17 times their covalent radii and 0.7 Å of both atoms' shortest: Ge–O 3.4 per nm² at 1.77 Å, O–Ti 5.2 per nm² at 1.83–2.39 Å", "structure": {"cell_A": [[-5.678, -5.121, 0.0], [5.678, -5.121, 0.0], [0.0, 0.0, 53.76]], "symbols": "O Ti O O Ti O O Ti O O Ti O O Ti O O Ti O O Ti O O Ti O O Ti O O Ti O O Ti O O Ti O O Ti O O Ti O O Ti O O Ti O O Ti O O Ti O O Ti O O Ti O O Ti O O Ti O O Ti O O Ti O O Ti O O Ti O O Ti O O Ti O O Ti O O Ti O O Ti O O Ti O O Ti O O Ti O O Ti O O Ti O O Ge O O O Ge Ge O O O Ge O O O Ge Ge O O O Ge O O O Ge Ge O O O Ge O O O Ge Ge O O O Ge O O O Ge Ge O O O Ge O O O Ge Ge O O O Ge O O O Ge Ge O O O Ge O O O Ge Ge O O O Ge O O O Ge Ge O O O Ge O O O Ge Ge O O", "substrate_atoms": 108, "positions_from_the_learned_potential_A": [[-1.9, -4.17, 6.65], [-1.9, -2.56, 7.51], [-0.0, -2.06, 7.28], [3.78, -5.73, 8.06], [-0.01, -0.23, 8.07], [-1.89, -3.5, 9.01], [-0.0, -0.62, 10.11], [-1.89, -3.98, 10.91], [0.0, -3.58, 11.04], [-1.89, -2.1, 11.59], [-0.0, -1.74, 11.74], [-1.89, -5.01, 12.47], [-0.0, -2.07, 13.64], [-0.0, -0.22, 14.37], [-0.0, -4.98, 14.52], [-1.89, -3.5, 15.11], [-0.0, -3.13, 15.25], [-0.0, -1.29, 15.99], [-0.0, -3.47, 17.16], [-0.0, -1.62, 17.89], [3.79, -6.38, 18.04], [-1.89, -4.9, 18.63], [-0.0, -4.53, 18.77], [-0.0, -2.69, 19.5], [-0.0, -4.87, 20.68], [-0.0, -3.02, 21.41], [-1.9, -2.66, 21.57], [-0.01, -1.18, 22.14], [3.78, -5.94, 22.25], [0.06, -4.1, 22.97], [3.74, -6.23, 24.17], [0.0, -4.46, 24.91], [-1.89, -4.03, 24.85], [-0.05, -2.54, 25.51], [-1.92, -2.26, 25.59], [3.59, -5.72, 26.64], [1.89, -4.17, 6.65], [1.89, -2.56, 7.51], [-1.89, -7.18, 7.28], [-3.79, -5.73, 8.06], [-1.9, -5.35, 8.07], [1.89, -3.5, 9.01], [-1.89, -5.74, 10.11], [1.9, -3.98, 10.91], [3.79, -3.58, 11.04], [1.89, -2.1, 11.59], [-1.89, -6.86, 11.74], [1.89, -5.01, 12.47], [-1.89, -7.19, 13.64], [-1.89, -5.34, 14.37], [3.79, -4.98, 14.52], [1.89, -3.5, 15.11], [-1.89, -8.26, 15.25], [-1.89, -6.41, 15.99], [3.79, -3.47, 17.16], [-1.89, -6.74, 17.89], [-3.79, -6.38, 18.04], [1.89, -4.9, 18.63], [3.79, -4.53, 18.77], [-1.89, -7.81, 19.5], [3.79, -4.87, 20.68], [-1.89, -8.14, 21.41], [1.9, -2.65, 21.54], [-1.9, -6.31, 22.16], [-3.79, -5.96, 22.32], [3.79, -4.07, 23.05], [-3.84, -6.29, 24.24], [3.82, -4.37, 24.93], [1.9, -4.03, 25.16], [-1.87, -7.74, 25.75], [1.83, -2.26, 25.93], [-3.3, -5.48, 26.56], [-0.0, -9.29, 6.65], [-0.0, -7.68, 7.51], [1.89, -7.18, 7.28], [-0.0, -5.73, 8.06], [1.88, -5.35, 8.07], [-0.0, -8.62, 9.01], [1.89, -5.74, 10.11], [0.0, -9.1, 10.91], [-3.79, -3.58, 11.04], [-0.0, -7.22, 11.59], [1.89, -6.86, 11.74], [-0.0, -10.13, 12.47], [1.89, -7.19, 13.64], [1.89, -5.34, 14.37], [-3.79, -4.98, 14.52], [-0.0, -8.62, 15.11], [1.89, -8.26, 15.25], [1.89, -6.41, 15.99], [-3.79, -3.47, 17.16], [1.89, -6.74, 17.89], [-0.0, -6.38, 18.04], [-0.0, -10.02, 18.63], [-3.79, -4.53, 18.77], [1.89, -7.81, 19.5], [-3.79, -4.87, 20.68], [1.89, -8.14, 21.41], [-0.01, -7.79, 21.53], [1.91, -6.3, 22.08], [0.0, -5.94, 22.3], [-3.84, -4.11, 23.01], [0.09, -6.29, 24.12], [-3.8, -4.46, 24.88], [-0.01, -9.32, 25.17], [1.9, -7.75, 25.56], [0.03, -7.25, 25.9], [-0.17, -5.48, 26.4], [-2.83, -7.6, 47.1], [1.5, -8.29, 46.21], [0.02, -3.0, 47.11], [-3.75, -4.83, 45.88], [4.61, -5.85, 45.75], [-1.33, -2.39, 46.19], [-2.29, -4.95, 44.89], [-1.63, -3.34, 44.72], [1.15, -2.42, 44.67], [-2.76, -5.64, 43.37], [1.54, -1.6, 43.2], [0.08, -0.7, 42.87], [1.99, -2.71, 41.93], [-0.97, -3.51, 41.59], [5.25, -5.16, 41.34], [-2.28, -7.71, 40.89], [3.93, -6.07, 40.63], [-4.67, -5.24, 40.35], [2.87, -3.21, 39.35], [-4.2, -4.23, 39.01], [0.06, -3.27, 38.65], [-3.69, -5.27, 37.71], [-0.97, -0.95, 37.37], [-0.43, -2.6, 37.12], [-2.28, -5.15, 36.67], [-1.75, -3.51, 36.4], [1.01, -2.68, 36.12], [-2.81, -5.77, 35.12], [1.48, -1.67, 34.78], [0.06, -0.71, 34.43], [1.99, -2.71, 33.49], [-0.97, -3.51, 33.15], [5.25, -5.16, 32.89], [-2.28, -7.72, 32.45], [3.94, -6.07, 32.19], [-4.74, -5.16, 31.79], [2.84, -3.28, 30.94], [-4.3, -3.99, 30.57], [0.1, -3.56, 30.02], [-3.96, -4.76, 29.05], [-0.83, -1.1, 29.08], [-0.24, -2.67, 28.57], [-2.54, -4.94, 28.07], [-1.68, -3.38, 27.71], [1.24, -2.57, 27.65], [2.84, -7.6, 47.1], [1.5, -3.17, 46.21], [0.02, -8.12, 47.11], [1.93, -4.83, 45.88], [-1.07, -5.85, 45.75], [-1.33, -7.51, 46.19], [3.39, -4.95, 44.89], [-1.63, -8.46, 44.72], [1.15, -7.54, 44.67], [2.92, -5.64, 43.37], [1.54, -6.72, 43.2], [0.08, -5.82, 42.87], [1.99, -7.83, 41.93], [-0.97, -8.63, 41.59], [-0.43, -5.16, 41.34], [-2.28, -2.59, 40.89], [-1.75, -6.07, 40.63], [1.01, -5.24, 40.35], [-2.81, -3.21, 39.35], [1.48, -4.23, 39.01], [0.06, -8.39, 38.65], [1.99, -5.27, 37.71], [-0.97, -6.07, 37.37], [-0.43, -7.72, 37.12], [3.4, -5.15, 36.67], [-1.75, -8.63, 36.4], [1.01, -7.8, 36.12], [2.87, -5.77, 35.12], [1.48, -6.79, 34.78], [0.06, -5.83, 34.43], [1.99, -7.83, 33.49], [-0.97, -8.63, 33.15], [-0.43, -5.16, 32.89], [-2.28, -2.58, 32.47], [-1.75, -6.08, 32.19], [1.01, -5.3, 31.91], [-2.78, -3.19, 30.92], [1.55, -4.4, 30.52], [0.04, -7.98, 30.41], [2.06, -5.55, 29.28], [-1.48, -6.0, 28.96], [-0.74, -7.58, 28.89], [3.54, -5.31, 28.36], [3.73, -3.61, 28.43], [0.42, -7.71, 27.61]], "relaxed_positions_A": [[-1.9, -4.17, 6.65], [-1.9, -2.56, 7.51], [-0.0, -2.06, 7.28], [3.78, -5.73, 8.06], [-0.01, -0.23, 8.07], [-1.89, -3.5, 9.01], [-0.0, -0.62, 10.11], [-1.89, -3.98, 10.91], [0.0, -3.58, 11.04], [-1.89, -2.1, 11.59], [0.0, -1.74, 11.74], [-1.89, -5.01, 12.47], [0.0, -2.07, 13.64], [0.0, -0.22, 14.37], [0.0, -4.98, 14.52], [-1.89, -3.5, 15.11], [0.0, -3.13, 15.25], [0.0, -1.29, 15.99], [0.0, -3.47, 17.16], [0.0, -1.62, 17.89], [3.79, -6.38, 18.04], [-1.89, -4.9, 18.63], [0.0, -4.53, 18.77], [0.0, -2.69, 19.5], [0.0, -4.87, 20.68], [0.0, -3.02, 21.41], [-1.89, -2.66, 21.58], [-0.01, -1.18, 22.15], [3.78, -5.93, 22.25], [0.06, -4.1, 22.97], [3.73, -6.22, 24.18], [0.01, -4.45, 24.92], [-1.89, -4.0, 24.85], [-0.05, -2.51, 25.52], [-1.92, -2.25, 25.6], [3.6, -5.69, 26.64], [1.89, -4.17, 6.65], [1.89, -2.56, 7.51], [-1.89, -7.18, 7.28], [-3.79, -5.73, 8.06], [-1.9, -5.35, 8.07], [1.89, -3.5, 9.01], [-1.89, -5.74, 10.11], [1.9, -3.98, 10.91], [3.79, -3.58, 11.04], [1.89, -2.1, 11.59], [-1.89, -6.86, 11.74], [1.89, -5.01, 12.47], [-1.89, -7.19, 13.64], [-1.89, -5.34, 14.37], [3.79, -4.98, 14.52], [1.89, -3.5, 15.11], [-1.89, -8.26, 15.25], [-1.89, -6.41, 15.99], [3.79, -3.47, 17.16], [-1.89, -6.74, 17.89], [-3.79, -6.38, 18.04], [1.89, -4.9, 18.63], [3.79, -4.53, 18.77], [-1.89, -7.81, 19.5], [3.79, -4.87, 20.68], [-1.89, -8.14, 21.41], [1.9, -2.64, 21.55], [-1.9, -6.31, 22.17], [-3.79, -5.95, 22.31], [3.79, -4.07, 23.06], [-3.83, -6.27, 24.25], [3.82, -4.35, 24.93], [1.9, -4.01, 25.17], [-1.87, -7.73, 25.76], [1.84, -2.24, 25.93], [-3.29, -5.47, 26.57], [-0.0, -9.29, 6.65], [-0.0, -7.68, 7.51], [1.89, -7.18, 7.28], [-0.0, -5.73, 8.06], [1.88, -5.35, 8.07], [-0.0, -8.62, 9.01], [1.89, -5.74, 10.11], [0.0, -9.1, 10.91], [-3.79, -3.58, 11.04], [0.0, -7.22, 11.59], [1.89, -6.86, 11.74], [0.0, -10.13, 12.47], [1.89, -7.19, 13.64], [1.89, -5.34, 14.37], [-3.79, -4.98, 14.52], [0.0, -8.62, 15.11], [1.89, -8.26, 15.25], [1.89, -6.41, 15.99], [-3.79, -3.47, 17.16], [1.89, -6.74, 17.89], [0.0, -6.38, 18.04], [0.0, -10.02, 18.63], [-3.79, -4.53, 18.77], [1.89, -7.81, 19.5], [-3.79, -4.87, 20.68], [1.89, -8.14, 21.41], [-0.01, -7.78, 21.54], [1.91, -6.3, 22.09], [0.0, -5.93, 22.29], [-3.84, -4.11, 23.02], [0.1, -6.28, 24.13], [-3.8, -4.44, 24.88], [-0.01, -9.31, 25.17], [1.9, -7.74, 25.58], [0.03, -7.23, 25.89], [-0.2, -5.46, 26.41], [-2.83, -7.56, 47.08], [1.5, -8.26, 46.19], [0.02, -2.97, 47.09], [-3.75, -4.8, 45.87], [4.61, -5.82, 45.73], [-1.33, -2.36, 46.17], [-2.29, -4.92, 44.87], [-1.63, -3.31, 44.7], [1.15, -2.39, 44.65], [-2.76, -5.61, 43.35], [1.54, -1.57, 43.18], [0.08, -0.66, 42.85], [1.99, -2.68, 41.91], [-0.97, -3.48, 41.58], [5.25, -5.12, 41.32], [-2.28, -7.68, 40.87], [3.93, -6.04, 40.61], [-4.66, -5.21, 40.33], [2.87, -3.18, 39.33], [-4.19, -4.2, 38.99], [0.06, -3.24, 38.63], [-3.69, -5.24, 37.69], [-0.97, -0.92, 37.35], [-0.43, -2.56, 37.1], [-2.28, -5.12, 36.65], [-1.75, -3.48, 36.38], [1.01, -2.65, 36.1], [-2.81, -5.74, 35.11], [1.48, -1.64, 34.77], [0.06, -0.68, 34.41], [1.99, -2.68, 33.47], [-0.97, -3.48, 33.13], [5.25, -5.12, 32.87], [-2.28, -7.69, 32.43], [3.93, -6.03, 32.17], [-4.73, -5.14, 31.78], [2.84, -3.25, 30.92], [-4.3, -3.97, 30.56], [0.09, -3.52, 30.04], [-3.96, -4.74, 29.05], [-0.83, -1.08, 29.09], [-0.24, -2.64, 28.58], [-2.53, -4.92, 28.06], [-1.68, -3.35, 27.71], [1.25, -2.55, 27.67], [2.84, -7.56, 47.08], [1.5, -3.14, 46.19], [0.02, -8.09, 47.09], [1.93, -4.8, 45.87], [-1.07, -5.82, 45.73], [-1.33, -7.48, 46.17], [3.39, -4.92, 44.87], [-1.63, -8.43, 44.7], [1.15, -7.51, 44.65], [2.92, -5.61, 43.35], [1.54, -6.69, 43.18], [0.08, -5.79, 42.85], [1.99, -7.8, 41.91], [-0.97, -8.6, 41.58], [-0.43, -5.12, 41.32], [-2.28, -2.56, 40.87], [-1.75, -6.04, 40.61], [1.01, -5.21, 40.33], [-2.81, -3.18, 39.33], [1.48, -4.2, 38.99], [0.06, -8.36, 38.63], [1.99, -5.24, 37.69], [-0.97, -6.04, 37.35], [-0.43, -7.68, 37.1], [3.4, -5.12, 36.65], [-1.75, -8.6, 36.38], [1.01, -7.77, 36.1], [2.87, -5.74, 35.11], [1.48, -6.76, 34.77], [0.06, -5.8, 34.41], [1.99, -7.8, 33.47], [-0.97, -8.6, 33.13], [-0.43, -5.12, 32.87], [-2.28, -2.55, 32.45], [-1.76, -6.04, 32.18], [1.02, -5.28, 31.9], [-2.79, -3.16, 30.9], [1.55, -4.37, 30.52], [0.03, -7.96, 30.4], [2.06, -5.51, 29.27], [-1.48, -5.97, 28.98], [-0.73, -7.55, 28.89], [3.55, -5.28, 28.36], [3.72, -3.57, 28.43], [0.42, -7.68, 27.62]], "largest_force_eV_per_A": 0.056}, "notes_on_the_results": {"warnings": ["Alone, the slab of GeO₂ has rearranged, moving an atom of O by 1.4 Å. Its bare levels are that slab's, and the work is measured against it."]}, "run_times": ["structure search with the learned potential PET-MAD and D3 (198 atoms): 1,193 s on 16 vCPUs (AMD EPYC).", "r²SCAN+rVV10 potentials and edges of a bulk crystal in our DFT code, 2 runs (6 to 9 atoms): 4 to 7 s each on 16 vCPUs (AMD EPYC, Intel Xeon).", "HSE06 band edges of a bulk crystal in our DFT code, 2 runs (6 to 9 atoms): 8 to 9 s each on 16 vCPUs (AMD EPYC).", "r²SCAN+rVV10 relaxation of a slab in our DFT code, 5 runs (90 to 198 atoms): 31 to 441 s each on 16 vCPUs (AMD EPYC, Intel Xeon).", "r²SCAN+rVV10 single point of a slab in our DFT code, 5 runs (90 to 198 atoms): 52 to 316 s each on 16 vCPUs (AMD EPYC)."]}